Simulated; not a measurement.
{"property": "how strain changes a point defect's energies", "host": "wurtzite ZnO", "formula": "ZnO", "defect": "Ag on a site of Zn paired with an interstitial Li", "symbol": "Ag_Zn–Li_i", "method": "Plane-wave PAW DFT, in a supercell of 300 sites with one k-point at Γ, Gaussian smearing of 0.01 eV and no symmetry, at 0 K and without vibrations, dispersion or spin–orbit coupling. Each charge starts from its own lowest site, structure and spin, which a search of many sites, rebonded shapes and random moves had found in r²SCAN and HSE06, without strain and with an older build. HSE06 relaxed the atoms to 0.005 eV/Å without strain, and to 0.01 at each strain of the series. DD-r²SCAN and r²SCAN each moved the atoms again, without strain. Each method has its own lattice and elastic constants, and its cutoff's middle is 510 eV in HSE06, 570 eV in DD-r²SCAN and 570 eV in r²SCAN. DD-r²SCAN is a dielectric-dependent global hybrid on r²SCAN, whose 23.1% of exact exchange is the inverse of r²SCAN's optical permittivity. Each relaxed cell was searched for lower electronic states, with an open shell's net spin held. A strained one starts from the unstrained structure and magnetic order, so another form may come lower under strain. Dipoles come from the stress less the perfect supercell's, averaged over the defect's own symmetry. Charged formation energies have Kumagai and Oba's correction, with r²SCAN's static permittivity and its slope in the strain. Their dipoles take the band edge's own slope, in place of the program's estimated offset.", "known_error": "Against measurements, and as a share of their mean size, HSE06 missed the volumes of 12 dopants in Si, Ge, GaAs and diamond by 20% on average, the pressure shifts of 16 levels in Si, Ge, GaAs and InP by 19%, and the traceless dipoles of 6 defects in Si and diamond by 26%, with every clear sign right. Most of those levels' shifts are largely the band's own. No other host was checked, and so no oxide or nitride.", "definitions": "Strain and stress are positive in tension. The conventional cell's a lies along x and its b in the plane of x and y, and tensors are listed as xx, yy, zz, yz, xz and xy. The elastic dipole is minus the formation energy's slope in the strain, with the atoms' chemical potentials fixed. The relaxation volume is that energy's slope in the pressure, where 1 Å³ is 6.24 meV/GPa. It's the crystal's change of volume at a fixed number of sites. An atom's listed neighbours are only its nearest, and may leave out bonds that are over about a tenth longer. A charged defect's values depend on where its electrons go, and have the Fermi level tied to the valence band's top unless they name the conduction band. Where a strain splits either edge, dipoles and slopes take its mean, while the series takes the highest valence state and the lowest conduction one. Under biaxial strain the crystal is a film on the named plane with a free face, and under uniaxial stress a bar along the named direction with free sides, both by linear elasticity. Slopes are for the printed orientation under each equivalent plane or direction. The series takes at each sign the one that lowers the energy most, as if the defect could turn. Each charge is oriented and turned by itself, so the difference of two charges' printed slopes needn't be a level's. The values hold only for the printed form and its copies under the host's symmetry. Any form on an unlike site or along an unlike bond (basal instead of along c, or the reverse) wasn't strained, though it can lie close in energy and have slopes of the other sign.", "notes": [], "host_crystal": {"space_group": "P6_3mc", "a_b_c_Å": {"HSE06": [3.249, 3.249, 5.221], "DD-r²SCAN": [3.226, 3.226, 5.176], "r²SCAN": [3.236, 3.236, 5.211]}, "volume_per_atom_Å3": {"HSE06": 11.94, "DD-r²SCAN": 11.66, "r²SCAN": 11.81}, "bulk_modulus_GPa": {"HSE06": 145, "DD-r²SCAN": 158, "r²SCAN": 150}, "elastic_constants_in_HSE06_GPa": {"C11": 213, "C12": 121, "C13": 105, "C33": 219, "C44": 43, "C66": 46}, "band_gap_eV": {"HSE06": 2.52, "DD-r²SCAN": 3.41, "r²SCAN": 1.26}, "gap_under_pressure_meV_per_GPa": {"HSE06": 16.1, "DD-r²SCAN": 15.4, "r²SCAN": 10.3}, "dipole_to_add_per_unit_charge_for_the_conduction_band_in_HSE06_eV": [1.6, 1.6, 3.6, 0.0, 0.0, 0.0]}, "states": [{"charge": 1, "net_spin_μB": 1, "structure_in_HSE06": {"point_group_within_0.04_Å": "m", "in_words": "One Ag has 2 O at 2.04 to 2.05 Å, 2 O at 2.39 to 2.40 Å, 1 Li at 2.59 Å and 1 Zn at 2.79 Å, and lies 0.55 Å from a site of Zn, which in the perfect crystal has 4 neighbours at a mean 1.98 Å. One Li lies between the sites, with 3 O at 1.84 to 1.96 Å, 5 Zn at 2.42 to 2.60 Å and 1 Ag at 2.59 Å. The host's other largest moves are O by 0.34 Å and O by 0.30 Å. The largest moments, in μB, are 0.41 on Ag, 0.17 on O and 0.16 on O.", "nearest_atoms_Å": ["Ag 0.00 -1.07 0.73", "Li 0.00 1.07 -0.72", "O 1.64 0.36 -0.27", "O -1.63 0.36 -0.27", "O 0.00 2.97 -0.24", "O 0.00 -2.75 -0.43", "O 0.00 -0.53 2.70", "Zn 1.75 2.23 0.49", "Zn -1.75 2.23 0.49", "Zn 1.72 0.26 -2.30", "Zn -1.72 0.25 -2.30", "Zn 0.00 3.16 -2.28", "Zn 0.00 -2.53 3.11"]}, "Bader_charges_and_volumes_in_HSE06": "Ag +0.86 e and 16.7 Å³; Li +0.87 e and 2.8 Å³; the perfect host's O -1.31 e and 13.4 Å³; the perfect host's Zn +1.31 e and 10.4 Å³", "elastic_dipole_eV": {"HSE06": [11.5, 9.0, 12.3, 2.2, 0.0, 0.0], "DD-r²SCAN": [12.0, 9.4, 12.8, 2.3, 0.0, 0.0], "r²SCAN": [12.2, 9.8, 12.7, 1.6, 0.0, 0.0]}, "relaxation_volume_Å3": {"HSE06": 12.2, "DD-r²SCAN": 11.6, "r²SCAN": 12.4}, "relaxation_volume_with_the_Fermi_level_at_the_conduction_band_Å3": {"HSE06": 14.7, "DD-r²SCAN": 14.1, "r²SCAN": 14.0}, "slopes_of_the_formation_energy": {"meV_per_%_of_biaxial_strain": {"(0 0 1)": {"HSE06": -88, "DD-r²SCAN": -83, "r²SCAN": -90}}, "meV_per_%_of_strain_under_uniaxial_stress": {"[1 0 0]": {"HSE06": -42, "DD-r²SCAN": -41, "r²SCAN": -41}, "[1 1 0], [0 1 0]": {"HSE06": -16, "DD-r²SCAN": -13, "r²SCAN": -15}}}}, {"charge": 0, "net_spin_μB": 0, "structure_in_HSE06": {"point_group_within_0.1_Å": "m", "in_words": "One Ag has 2 O at 2.15 to 2.17 Å, 1 Li at 2.48 Å, 2 O at 2.49 Å and 1 Zn at 2.82 Å, and lies 0.51 Å from a site of Zn, which in the perfect crystal has 4 neighbours at a mean 1.98 Å. One Li lies between the sites, with 2 O at 1.83 Å, 1 O at 2.00 Å, 4 Zn at 2.42 to 2.51 Å and 1 Ag at 2.48 Å. The host's other largest moves are O by 0.46 Å and O by 0.40 Å.", "nearest_atoms_Å": ["Ag 0.00 -1.04 0.69", "Li 0.00 1.04 -0.68", "O 1.71 0.45 -0.36", "O -1.71 0.45 -0.36", "O 0.00 2.99 -0.28", "O 0.00 -2.87 -0.44", "O 0.00 -0.60 2.81", "Zn 1.77 2.25 0.44", "Zn -1.77 2.25 0.44", "Zn 1.72 0.28 -2.35", "Zn -1.72 0.28 -2.35", "Zn 0.00 -2.56 3.05"]}, "Bader_charges_and_volumes_in_HSE06": "Ag +0.53 e and 18.6 Å³; Li +0.87 e and 2.8 Å³", "elastic_dipole_eV": {"HSE06": [10.7, 9.9, 11.9, 0.2, 0.0, 0.0], "DD-r²SCAN": [11.3, 10.3, 12.2, 0.1, 0.0, 0.0], "r²SCAN": [11.0, 9.9, 11.9, 0.1, 0.0, 0.0]}, "relaxation_volume_Å3": {"HSE06": 12.0, "DD-r²SCAN": 11.5, "r²SCAN": 11.7}, "slopes_of_the_formation_energy": {"meV_per_%_of_biaxial_strain": {"(0 0 1)": {"HSE06": -92, "DD-r²SCAN": -91, "r²SCAN": -88}}, "meV_per_%_of_strain_under_uniaxial_stress": {"[1 0 0]": {"HSE06": -32, "DD-r²SCAN": -32, "r²SCAN": -32}, "[1 1 0], [0 1 0]": {"HSE06": -23, "DD-r²SCAN": -21, "r²SCAN": -19}}}}], "levels": [{"transition": "(+1/0)", "above_the_valence_band_eV": {"HSE06": 0.64, "DD-r²SCAN": 0.99, "r²SCAN": 0.06}, "growth_of_its_distance_from_the_valence_band_meV_per_GPa": {"HSE06": -1, "DD-r²SCAN": -1, "r²SCAN": -4}, "growth_of_its_distance_from_the_conduction_band_meV_per_GPa": {"HSE06": 17, "DD-r²SCAN": 17, "r²SCAN": 14}}], "agreement_of_the_methods": "Each of the defect's volumes and slopes has 3 methods. Of the 11 that aren't close to zero, they agree on every sign, and their range is a median 6% of the largest size.", "series_in_HSE06": {"hydrostatic_pressure": {"volume_change_%": [-1.5, 0.0, 1.5], "pressure_GPa": [2.25, 0.0, -2.1], "band_gap_eV": [2.559, 2.524, 2.489], "charge_+1": {"change_in_formation_energy_meV": [166, 0, -163], "the_same_at_the_conduction_band_meV": [201, 0, -198], "mean_distance_from_Ag_to_its_2_nearest_O_Å": [2.035, 2.041, 2.046], "mean_distance_from_Li_to_its_3_nearest_O_Å": [1.873, 1.878, 1.884]}, "charge_0": {"change_in_formation_energy_meV": [164, 0, -162], "mean_distance_from_Ag_to_its_2_nearest_O_Å": [2.158, 2.161, 2.165], "mean_distance_from_Li_to_its_3_nearest_O_Å": [1.88, 1.887, 1.895]}, "(+1/0)_above_the_valence_band_eV": [0.634, 0.635, 0.636]}, "biaxial_strain_on_(0 0 1)": {"strain_%": [-2.0, -1.0, 0.0, 1.0, 2.0], "stress_GPa": [-4.88, -2.39, 0.0, 2.27, 4.43], "volume_change_per_unit_strain": 1.04, "band_gap_eV": [2.508, 2.519, 2.524, 2.523, 2.516], "rise_of_the_valence_top_beyond_its_mean_slope_meV": [2, 1, 0, 1, 3], "charge_+1": {"change_in_formation_energy_meV": [166, 85, 0, -90, -185], "the_same_at_the_conduction_band_meV": [150, 80, 0, -91, -193], "mean_distance_from_Ag_to_its_2_nearest_O_Å": [2.035, 2.037, 2.041, 2.043, 2.047], "mean_distance_from_Li_to_its_3_nearest_O_Å": [1.847, 1.862, 1.878, 1.894, 1.91]}, "charge_0": {"change_in_formation_energy_meV": [168, 88, 0, -96, -198], "mean_distance_from_Ag_to_its_2_nearest_O_Å": [2.151, 2.156, 2.161, 2.168, 2.174], "mean_distance_from_Li_to_its_3_nearest_O_Å": [1.856, 1.873, 1.887, 1.903, 1.919]}, "(+1/0)_above_the_valence_band_eV": [0.636, 0.638, 0.635, 0.629, 0.622]}, "uniaxial_stress_along_[1 0 0]_unless_another_is_named": {"strain_%": [-1.0, 0.0, 1.0], "stress_GPa": [-1.33, 0.0, 1.3], "volume_change_per_unit_strain": 0.29, "band_gap_eV": [2.506, 2.524, 2.507], "rise_of_the_valence_top_beyond_its_mean_slope_meV": [17, 0, 16], "charge_+1": {"direction": ["[1 1 0]", null, "[1 0 0]"], "change_in_formation_energy_meV": [32, 0, -27], "the_same_at_the_conduction_band_meV": [13, 0, -44], "mean_distance_from_Ag_to_its_2_nearest_O_Å": [2.04, 2.041, 2.04], "mean_distance_from_Li_to_its_3_nearest_O_Å": [1.874, 1.878, 1.884]}, "charge_0": {"direction": ["[1 1 0]", null, "[1 0 0]"], "change_in_formation_energy_meV": [22, 0, -33], "mean_distance_from_Ag_to_its_2_nearest_O_Å": [2.159, 2.161, 2.162], "mean_distance_from_Li_to_its_3_nearest_O_Å": [1.885, 1.887, 1.895]}, "(+1/0)_above_the_valence_band_eV": [0.626, 0.635, 0.629]}}, "run_times": ["HSE06 relaxation and search for lower states of the perfect supercell, in the DFT code (300 atoms): 42 s on one H200.", "HSE06 relaxation and search for lower states, in the DFT code, 2 runs (301 atoms): 56 to 58 s each on one H100.", "HSE06 relaxations and searches for lower states under strain of the perfect supercell, in the DFT code, 4 runs (300 atoms): 83 to 149 s each on one H200.", "HSE06 relaxations and searches for lower states under strain, in the DFT code, 2 runs (301 atoms): 356 to 384 s each on one H100.", "DD-r²SCAN relaxation and search for lower states of the perfect supercell, in the DFT code (300 atoms): 66 s on one H200.", "DD-r²SCAN relaxation and search for lower states, in the DFT code, 2 runs (301 atoms): 79 to 90 s each on one H100.", "r²SCAN relaxation and search for lower states of the perfect supercell, in the DFT code (300 atoms): 86 s on 32 vCPUs (AMD EPYC).", "r²SCAN relaxation and search for lower states, in the DFT code, 2 runs (301 atoms): 247 to 468 s each on 32 vCPUs (AMD EPYC 9755, Intel Xeon 6975P-C)."]}